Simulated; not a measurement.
{"material": "R-3c NdAlO₃(0001) on P-31m SrSb₂O₆(11-20)", "family": "junctions of semiconductors and insulators", "design": {"substrate": "SrSb2O6", "film": "NdAlO3", "fit": 1}, "method": "One abrupt interface between two stoichiometric slabs in vacuum, at 0 K, with the film strained to the substrate. Indices are on the axes of each space group's standard setting. Each crystal was relaxed beforehand in r²SCAN+rVV10 in VASP. The learned potential PET-MAD ranked its faces and endings, and with D3 chose the arrangement, and but for magnetic metals and some other magnets set the film's thinning and inner displacements and each slab's far face, which DFT holds as they are. r²SCAN+rVV10 in our DFT code (PAW, 480 eV, dipole correction) relaxed up to 6 Å on each side of the interface, and the same atoms of each slab alone, for up to three pairs of endings. The values are those of the pair with the highest work of separation less the cost of its two cuts, which is the potential's less what the bare slabs gain in DFT. Band edges are those of the unstrained bulk crystals in HSE06, plus any spin–orbit shift from r²SCAN in VASP, lined up by the atoms' potentials in each slab's middle, and followed to the interface along any field there.", "check_against_measurements": {"summary": "The valence offsets were compared with published measurements on 103 pairs, whatever face was measured, and the conduction offsets on 40, many of them derived from measured gaps. They were 0.91 and 0.93 eV off (root mean square). Half of the valence offsets were within 0.38 eV, but 19 missed by over 1 eV, and the worst by 3.9 eV. Sorted afterwards, those with a face that is said to be made neutral by a partly filled plane, or with a warning of a field, did no better than predicting no change, and those with a gap of over 6 eV were about 1.2 eV off. The work and the dipole are unchecked. About a fifth of the library was added after this comparison: most of its magnets, ordered alloys and semimetals, every crystal of over 24 atoms, and those with Pr, Nd or a noble gas.", "properties": {"valence offset": {"bar": "missed, with a mean error in a change of 0.92 eV, against a bar of 0.35 and 1.76 for predicting no change", "least_change_taken_as_resolved": "0.95 eV"}, "conduction offset": {"bar": "missed, with a mean error in a change of 0.70 eV, against a bar of 0.35 and 1.42 for predicting no change", "least_change_taken_as_resolved": "0.95 eV"}}}, "warnings": ["The 4f electrons of Nd are held in the core, as for a trivalent atom, by pslibrary's PAW files with an added f projector that was set by agreement with VASP.", "In real NdAlO₃, 4f levels can lie inside this gap, which may then be narrower by half an eV or more, and neither code has them.", "Nothing tests how far the two crystals would react in time, or whether this interface could be grown. Other faces, endings or oxygen contents can give very different values."], "caution": "Some of these results are doubtful; see the notes after them.", "substrate": {"formula": "SrSb2O6", "space_group": "P-31m", "lattice_lengths_A": [5.286, 5.286, 5.347], "face": "(11-20)", "cells_in_the_ending": 1, "outer_planes_before_relaxing": "O₂, O at 0.3 Å, SrSb₂ at 1.0 Å, O at 1.6 Å", "on_the_relaxed_bare_face": "each element's outermost atom lies at a depth of 0.0 Å for O, 1.0 Å for Sr and 1.1 Å for Sb", "hse06_gap_eV": 4.86, "r2scan_rvv10_gap_without_spin_orbit_coupling_eV": 3.7, "spin_orbit_coupling_included": true, "bare_ionisation_energy_eV": 8.84, "bare_electron_affinity_eV": 3.99}, "film": {"formula": "NdAlO3", "space_group": "R-3c", "lattice_lengths_A": [5.316, 5.316, 12.875], "face": "(0001)", "cells_in_the_ending": 2, "outer_planes_before_relaxing": "NdO₃, Al₂ at 1.1 Å, Nd₂O₆ at 2.1 Å", "on_the_relaxed_bare_face": "each element's outermost atom lies at a depth of 0.0 Å for O, 0.3 Å for Nd and 1.4 Å for Al", "note": "The lattice lengths are the unstrained crystal's, and the bare levels the strained film's.", "hse06_gap_eV": 5.68, "r2scan_rvv10_gap_without_spin_orbit_coupling_eV": 4.71, "spin_orbit_coupling_included": true, "bare_ionisation_energy_eV": 7.63, "bare_electron_affinity_eV": 1.95}, "fit": "2 cells of NdAlO₃(0001) on 1 of SrSb₂O₆(11-20), with [2-1-10] along [0001], in 49.0 Å² and 153 atoms; the film is strained by +0.6% and −0.6% in the plane and +0.1% along its normal", "values": {"valence_offset_eV": 0.86, "conduction_offset_eV": 1.68, "work_of_separation_J_per_m2": 2.15, "shortest_distance_across_A": 1.85, "interface_dipole_eV": -0.35, "alignment": "staggered (type II), with the lower conduction edge in SrSb₂O₆ and the higher valence edge in NdAlO₃"}, "standard_errors": {}, "definitions": {"valence_offset_eV": "The film's valence edge less the substrate's.", "conduction_offset_eV": "The film's conduction edge less the substrate's.", "work_of_separation_J_per_m2": "The energy to part the interface into two relaxed slabs, with the film still strained.", "shortest_distance_across_A": "The shortest distance between an atom of the substrate and one of the film.", "interface_dipole_eV": "How far joining raises the film's levels against the substrate's, from where a common vacuum level puts them."}, "search": ["the learned potential PET-MAD, with D3's dispersion, relaxed 32 placings, and has a work of separation of 2.10 J/m² for this one", "SrSb₂O₆ ends, before relaxing and in one cell of its face, in O₂, O at 0.3 Å, SrSb₂ at 1.0 Å, O at 1.6 Å", "NdAlO₃(0001) is made neutral by a partly filled outer plane, and ends, before relaxing and in 2 cells of its face, in NdO₃, Al₂ at 1.1 Å, Nd₂O₆ at 2.1 Å", "the potential has no spin, and was given La in place of Nd"], "other_endings": [], "bonding": "shortest distance across 1.85 Å (Al–O, the film's atom first); contacts within 1.17 times their covalent radii and 0.7 Å of both atoms' shortest: Al–O 4.1 per nm² at 1.85–2.05 Å, O–Sb 4.1 per nm² at 1.97–1.99 Å, Nd–O 4.1 per nm² at 2.33–2.50 Å, O–Sr 2.0 per nm² at 2.55 Å", "structure": {"cell_A": [[5.347, 0.0, 0.0], [0.0, 9.156, 0.0], [0.0, 0.0, 51.84]], "symbols": "O O O Sr Sb Sb O O O O O O Sr Sb Sb O O O O O O Sr Sb Sb O O O O O O Sr Sb Sb O O O O O O Sr Sb Sb O O O O O O Sr Sb Sb O O O O O O Sr Sb Sb O O O Nd O O O Al Al Nd O O O Nd O O O Al Al Nd O O O Nd O O O Al Al Nd O O O Nd O O O Al Al Nd O O O Nd O O O Al Al Nd O O O Nd O O O Al Al Nd O O O Nd O O O Al Al Nd O O O Nd O O O Al Al Nd O O O Nd O O O Al Al O O Nd O", "substrate_atoms": 63, "positions_from_the_learned_potential_A": [[1.59, 1.7, 6.77], [1.59, 7.45, 6.76], [1.15, 4.58, 7.35], [0.12, 9.15, 7.78], [2.3, 6.11, 7.83], [2.3, 3.04, 7.83], [3.58, 4.58, 8.1], [3.7, 7.31, 8.76], [3.7, 1.84, 8.76], [1.46, 6.31, 9.59], [1.46, 2.85, 9.59], [1.57, 9.15, 9.8], [5.22, 4.58, 10.35], [2.68, 1.53, 10.45], [2.68, 7.62, 10.45], [3.81, 9.15, 11.06], [3.79, 2.85, 11.45], [3.79, 6.3, 11.45], [1.57, 1.73, 12.11], [1.57, 7.43, 12.11], [1.57, 4.58, 12.45], [0.0, 9.16, 13.1], [2.67, 6.1, 13.1], [2.67, 3.05, 13.1], [3.78, 4.58, 13.75], [3.78, 7.43, 14.1], [3.78, 1.73, 14.1], [1.57, 6.3, 14.75], [1.57, 2.85, 14.75], [1.57, 9.16, 15.1], [0.0, 4.58, 15.75], [2.67, 1.53, 15.75], [2.67, 7.63, 15.75], [3.78, 9.16, 16.4], [3.78, 2.85, 16.74], [3.78, 6.3, 16.74], [1.57, 1.73, 17.39], [1.57, 7.43, 17.39], [1.57, 4.58, 17.74], [0.0, 9.16, 18.39], [2.67, 6.1, 18.39], [2.67, 3.05, 18.39], [3.78, 4.58, 19.04], [3.73, 7.51, 19.33], [3.77, 1.71, 19.39], [1.55, 6.32, 20.04], [1.61, 2.89, 20.11], [1.5, 0.07, 20.5], [0.04, 4.56, 21.11], [2.72, 1.56, 21.08], [2.65, 7.68, 20.98], [3.8, 9.15, 21.65], [3.93, 2.75, 22.08], [3.91, 6.44, 21.88], [1.79, 1.69, 22.88], [1.61, 7.36, 22.7], [1.79, 4.59, 23.03], [0.06, 0.04, 23.55], [2.92, 6.14, 23.55], [2.92, 3.04, 23.82], [4.22, 4.62, 23.8], [3.82, 7.52, 24.67], [4.34, 2.14, 24.89], [2.85, 1.07, 44.81], [1.79, 8.12, 44.51], [5.2, 0.97, 44.64], [2.6, 3.29, 45.08], [2.69, 3.98, 43.53], [0.28, 8.69, 43.63], [2.69, 7.11, 42.64], [2.89, 2.45, 42.61], [3.92, 0.03, 42.65], [1.25, 0.41, 42.39], [0.05, 2.47, 42.56], [0.11, 7.15, 42.63], [1.31, 4.64, 42.66], [3.96, 4.89, 42.72], [2.74, 0.96, 41.47], [0.02, 5.57, 41.66], [2.72, 4.08, 40.38], [2.61, 8.62, 40.39], [1.53, 1.92, 40.37], [4.19, 1.61, 40.47], [0.04, 8.56, 40.42], [5.25, 4.03, 40.47], [4.11, 6.39, 40.44], [1.44, 6.22, 40.48], [2.72, 7.09, 39.35], [0.07, 2.51, 39.35], [2.71, 0.99, 38.25], [2.86, 5.59, 38.24], [3.97, 3.13, 38.24], [1.34, 3.4, 38.26], [0.04, 5.57, 38.25], [0.18, 1.01, 38.24], [1.3, 7.71, 38.24], [4.01, 7.98, 38.26], [2.72, 4.04, 37.17], [0.04, 8.61, 37.17], [2.72, 7.09, 36.1], [2.58, 2.49, 36.11], [1.46, 4.94, 36.1], [4.1, 4.67, 36.09], [0.04, 2.51, 36.1], [5.25, 7.06, 36.11], [4.13, 0.37, 36.1], [1.42, 0.1, 36.09], [2.72, 0.98, 35.03], [0.04, 5.56, 35.03], [2.71, 4.04, 33.95], [2.86, 8.64, 33.95], [3.97, 6.18, 33.95], [1.34, 6.45, 33.96], [0.04, 8.62, 33.95], [0.18, 4.06, 33.95], [1.3, 1.6, 33.95], [4.01, 1.87, 33.96], [2.72, 7.09, 32.88], [0.04, 2.51, 32.88], [2.72, 0.98, 31.8], [2.58, 5.54, 31.81], [1.46, 8.0, 31.81], [4.1, 7.73, 31.8], [0.04, 5.56, 31.8], [5.25, 0.96, 31.81], [4.13, 3.42, 31.81], [1.42, 3.15, 31.8], [2.7, 4.03, 30.69], [0.04, 8.61, 30.73], [2.73, 7.14, 29.59], [2.79, 2.51, 29.63], [4.01, 0.18, 29.68], [1.35, 0.26, 29.62], [0.03, 2.47, 29.62], [0.09, 7.08, 29.67], [1.27, 4.66, 29.6], [3.96, 4.87, 29.54], [2.75, 1.02, 28.46], [0.04, 5.6, 28.54], [2.7, 4.01, 27.44], [2.81, 8.63, 27.5], [1.34, 1.81, 27.51], [4.17, 1.8, 27.52], [0.08, 8.67, 27.54], [5.3, 4.11, 27.21], [4.17, 6.48, 27.35], [1.49, 6.31, 27.62], [2.65, 7.27, 26.34], [0.1, 2.51, 26.34], [2.5, 5.63, 25.44], [1.62, 3.11, 25.33], [0.17, 5.73, 25.4], [1.09, 7.94, 25.56]], "relaxed_positions_A": [[1.59, 1.7, 6.77], [1.59, 7.45, 6.76], [1.15, 4.58, 7.35], [0.12, 9.15, 7.78], [2.3, 6.11, 7.83], [2.3, 3.04, 7.83], [3.58, 4.58, 8.1], [3.7, 7.31, 8.76], [3.7, 1.84, 8.76], [1.46, 6.31, 9.59], [1.46, 2.85, 9.59], [1.57, 9.15, 9.8], [5.22, 4.58, 10.35], [2.68, 1.53, 10.45], [2.68, 7.62, 10.45], [3.81, 9.15, 11.06], [3.79, 2.85, 11.45], [3.79, 6.3, 11.45], [1.57, 1.73, 12.11], [1.57, 7.43, 12.11], [1.57, 4.58, 12.45], [0.0, 9.16, 13.1], [2.67, 6.1, 13.1], [2.67, 3.05, 13.1], [3.78, 4.58, 13.75], [3.78, 7.43, 14.1], [3.78, 1.73, 14.1], [1.57, 6.3, 14.75], [1.57, 2.85, 14.75], [1.57, 9.16, 15.1], [0.0, 4.58, 15.75], [2.67, 1.53, 15.75], [2.67, 7.63, 15.75], [3.78, 9.16, 16.4], [3.78, 2.85, 16.74], [3.78, 6.3, 16.74], [1.57, 1.73, 17.39], [1.57, 7.43, 17.39], [1.57, 4.58, 17.74], [0.0, 9.16, 18.39], [2.67, 6.1, 18.39], [2.67, 3.05, 18.39], [3.78, 4.58, 19.04], [3.73, 7.5, 19.31], [3.77, 1.72, 19.37], [1.56, 6.33, 20.02], [1.61, 2.88, 20.09], [1.51, 0.07, 20.49], [0.06, 4.56, 21.12], [2.73, 1.56, 21.07], [2.66, 7.68, 20.97], [3.81, 9.15, 21.62], [3.94, 2.76, 22.05], [3.9, 6.43, 21.86], [1.83, 1.67, 22.86], [1.6, 7.34, 22.67], [1.83, 4.55, 22.97], [0.07, 0.05, 23.53], [2.91, 6.12, 23.52], [2.94, 3.04, 23.8], [4.24, 4.64, 23.83], [3.8, 7.51, 24.62], [4.38, 2.12, 24.82], [2.82, 1.08, 44.71], [1.76, 8.14, 44.41], [5.17, 0.99, 44.55], [2.58, 3.31, 44.98], [2.67, 4.0, 43.43], [0.26, 8.7, 43.53], [2.67, 7.13, 42.54], [2.86, 2.47, 42.51], [3.9, 0.05, 42.56], [1.23, 0.43, 42.29], [0.02, 2.49, 42.46], [0.09, 7.17, 42.53], [1.29, 4.66, 42.56], [3.93, 4.91, 42.62], [2.72, 0.98, 41.37], [-0.0, 5.59, 41.56], [2.7, 4.1, 40.28], [2.59, 8.63, 40.29], [1.5, 1.94, 40.27], [4.17, 1.63, 40.37], [0.01, 8.58, 40.33], [5.22, 4.05, 40.37], [4.09, 6.41, 40.34], [1.41, 6.24, 40.38], [2.7, 7.11, 39.25], [0.04, 2.53, 39.25], [2.69, 1.01, 38.15], [2.83, 5.6, 38.15], [3.95, 3.15, 38.14], [1.32, 3.42, 38.16], [0.02, 5.58, 38.15], [0.16, 1.03, 38.15], [1.28, 7.72, 38.14], [3.99, 8.0, 38.16], [2.69, 4.05, 37.08], [0.02, 8.63, 37.08], [2.69, 7.1, 36.0], [2.55, 2.5, 36.01], [1.44, 4.96, 36.01], [4.07, 4.69, 35.99], [0.02, 2.52, 36.0], [5.23, 7.08, 36.01], [4.11, 0.38, 36.01], [1.4, 0.11, 35.99], [2.69, 1.0, 34.93], [0.02, 5.58, 34.93], [2.69, 4.06, 33.85], [2.83, 8.65, 33.85], [3.95, 6.2, 33.85], [1.32, 6.47, 33.86], [0.02, 8.64, 33.85], [0.16, 4.08, 33.85], [1.28, 1.62, 33.85], [3.99, 1.89, 33.86], [2.69, 7.11, 32.78], [0.02, 2.53, 32.78], [2.69, 1.0, 31.7], [2.55, 5.56, 31.71], [1.44, 8.01, 31.71], [4.07, 7.74, 31.7], [0.02, 5.58, 31.7], [5.23, 0.98, 31.71], [4.11, 3.44, 31.71], [1.4, 3.16, 31.7], [2.67, 4.05, 30.61], [0.01, 8.62, 30.66], [2.7, 7.18, 29.53], [2.87, 2.53, 29.56], [3.95, 0.14, 29.61], [1.29, 0.34, 29.56], [-0.0, 2.46, 29.58], [0.15, 7.09, 29.6], [1.18, 4.58, 29.51], [3.88, 4.97, 29.44], [2.74, 1.05, 28.4], [-0.0, 5.62, 28.47], [2.63, 4.04, 27.42], [2.69, 8.64, 27.47], [1.34, 1.93, 27.5], [4.21, 1.73, 27.46], [0.08, 8.71, 27.54], [5.15, 4.16, 27.08], [4.19, 6.6, 27.28], [1.5, 6.25, 27.57], [2.62, 7.3, 26.29], [0.09, 2.53, 26.28], [2.43, 5.66, 25.4], [1.67, 3.1, 25.31], [0.11, 5.83, 25.42], [1.05, 7.99, 25.54]], "largest_force_eV_per_A": 0.072}, "notes_on_the_results": {"warnings": ["In the slab of NdAlO₃, the elements' potentials have shifted from the bulk's by amounts that differ by 0.41 eV, and their mean places its edges.", "NdAlO₃'s bare levels, and so the dipole, are those of its partly filled plane, and may be far from a real surface's. So may the line-up, where the crystals hardly bond."]}, "run_times": ["structure search with the learned potential PET-MAD and D3 (153 atoms): 576 s on 16 vCPUs (AMD EPYC).", "r²SCAN+rVV10 potentials and edges of a bulk crystal in our DFT code, 2 runs (9 to 10 atoms): 5 s each on 16 vCPUs (AMD EPYC).", "HSE06 band edges of a bulk crystal in our DFT code (9 atoms): 9 s on 16 vCPUs (AMD EPYC).", "HSE06 band edges of a bulk crystal in our DFT code (10 atoms): 22 s on 16 vCPUs (AMD EPYC).", "r²SCAN+rVV10 relaxation of a slab in our DFT code, 3 runs (63 to 153 atoms): 54 to 749 s each on 16 vCPUs (Intel Xeon).", "r²SCAN+rVV10 single point of a slab in our DFT code, 3 runs (63 to 153 atoms): 12 to 130 s each on 16 vCPUs (AMD EPYC, Intel Xeon)."]}